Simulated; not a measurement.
{"subject": "Segregation of Ni to the Σ5 (310)[001] symmetric tilt boundary of Rh (fcc)", "series": ["Guests at the Σ5 (310)[001] symmetric tilt boundary of Rh (fcc), in which the guest changes", "Ni at the grain boundaries of Rh (fcc), in which the boundary changes", "Ni at the Σ5 (310)[001] symmetric tilt boundary of fcc metals, in which the host changes"], "method": "Plane-wave PAW r²SCAN, at a cutoff of 480 eV, with no spin–orbit coupling, zero-point energy or entropy. The periodic cell has 152 sites and one guest for every 0.91 nm² of the boundary, 9.7 Å from its images. Its size is fixed, and its second boundary, whose atoms are held, is 11.8 Å away. The learned potential PET-MAD proposed forms at the boundary from 21 starts. r²SCAN relaxed 7 of those forms, mostly the likeliest to be lowest. The perfect crystal, in a cell of 108 sites, was searched likewise. The starts had the guest both on sites and in holes, and an atom that it replaces goes to the perfect crystal. A guest beside a vacancy wasn't tried, and a large one may lie lower there. Relaxations ran to 0.015 eV/Å, looser than the program's default, on 4 k-points with a Gaussian smearing of 0.25 eV. Each energy is a single point on 28 k-points, at a smearing of 0.15 eV, with a search for lower electronic states, extrapolated to no smearing. In those the program solves a few k-points and interpolates to the rest, which isn't its default, and the search's trials take a coarser mesh. The other cells' meshes are about as dense. The other methods are such single points on r²SCAN's lowest structures, scaled to their own volume of Rh: PBEsol (360 eV, lengths × 0.9943) and RPBE (360 eV, lengths × 1.0142). Neighbours are an element's atoms up to 1.25 times as far as its nearest. A segregation energy is a form's energy less that of the guest's lowest form in the perfect crystal, so a negative one means that the boundary binds it. Whether the guest would dissolve or precipitate isn't tested.", "known_errors": "In our tests on 14 cases in metals, twice the area moved the lowest segregation energy by 0.04 eV on average (6% of the mean size, and at most 0.20 eV), and the change in the work of separation by 0.05 eV on average (5% of the mean size, and at most 0.39 eV). Harder searches on other potentials found a form over 0.05 eV lower, in the bulk or at the boundary, in none of 40 random cases, and on the faces in 1 of 40.", "lab_check": "This sort missed its lab check, of segregation energies in metals. Differences between guests' enthalpies in one metal were off by 0.43 eV, or 139% of their measured size. The median of three of our higher-energy boundaries stood for a polycrystal. Ours is the lowest site's energy at 0 K, while a measurement is made hot, and averages over many sites.", "clean_boundary": {"method": "r²SCAN", "crystal": "fcc", "sigma": 5, "disorientation_deg": 36.87, "energy_J_m2": 1.458, "excess_volume_A": 0.35, "work_of_separation_J_m2": 4.14, "roomiest_hole_radius_A": 2.08, "roomiest_hole_radius_in_the_bulk_A": 1.9, "repeat_in_coincidence_cells": 1, "found_by": "A search of 3,467 trials on interatomic potentials, ranked by the learned PET-MAD, varied the grains' slide, the boundary's number of atoms and its repeat, at the crystal's composition. r²SCAN relaxed the lowest candidates, and this is the lowest of those that ended soundly, or the simplest that ties with it."}, "in_the_perfect_crystal": [{"form": "in place of Rh", "r²SCAN": {"site_without_the_guest": {"neighbours": "12 Rh at a mean 2.69 Å", "Voronoi_volume_A3": 13.7}, "guest_to_neighbours_A": {"Rh": [2.67, 2.67, 2.67, 2.67, 2.67, 2.67, 2.67, 2.67, 2.67, 2.67, 2.67, 2.67]}, "guest_Voronoi_volume_A3": 13.4, "largest_move_of_the_host_A": 0.02, "guest_Bader_charge_e": 0.26, "guest_Hirshfeld_moment_muB": 0.87}, "PBEsol": {"guest_Hirshfeld_moment_muB": 0.0}, "RPBE": {"guest_Hirshfeld_moment_muB": 0.0}}], "at_the_boundary": [{"form": "in place of Rh, 1.8 Å from the plane", "such_places_per_nm2": 8.76, "r²SCAN": {"site_without_the_guest": {"neighbours": "10 Rh at a mean 2.64 Å", "Voronoi_volume_A3": 14.3}, "guest_to_neighbours_A": {"Rh": [2.41, 2.53, 2.57, 2.58, 2.59, 2.59, 2.65, 2.65, 2.71, 2.71]}, "guest_Voronoi_volume_A3": 13.6, "largest_move_of_the_host_A": 0.12, "guest_Bader_charge_e": 0.21, "guest_Hirshfeld_moment_muB": 0.66, "segregation_energy_eV": -0.16}, "PBEsol": {"guest_Hirshfeld_moment_muB": 0.0}, "RPBE": {"guest_Hirshfeld_moment_muB": 0.0}}, {"form": "in place of Rh, 0.6 Å from the plane", "such_places_per_nm2": 8.76, "r²SCAN": {"site_without_the_guest": {"neighbours": "9 Rh at a mean 2.63 Å", "Voronoi_volume_A3": 14.4}, "guest_to_neighbours_A": {"Rh": [2.41, 2.54, 2.54, 2.56, 2.58, 2.64, 2.65, 2.68, 2.68]}, "guest_Voronoi_volume_A3": 13.7, "largest_move_of_the_host_A": 0.07, "guest_Bader_charge_e": 0.16, "guest_Hirshfeld_moment_muB": 0.6, "segregation_energy_eV": -0.06}}, {"form": "in place of Rh, 2.9 Å from the plane", "such_places_per_nm2": 8.76, "r²SCAN": {"site_without_the_guest": {"neighbours": "12 Rh at a mean 2.69 Å", "Voronoi_volume_A3": 13.8}, "guest_to_neighbours_A": {"Rh": [2.58, 2.61, 2.65, 2.66, 2.66, 2.66, 2.67, 2.67, 2.67, 2.68, 2.73, 2.73]}, "guest_Voronoi_volume_A3": 13.4, "largest_move_of_the_host_A": 0.07, "guest_Bader_charge_e": 0.24, "guest_Hirshfeld_moment_muB": 0.74, "segregation_energy_eV": -0.05}}, {"form": "in place of Rh, 2.3 Å from the plane", "such_places_per_nm2": 8.76, "r²SCAN": {"site_without_the_guest": {"neighbours": "11 Rh at a mean 2.67 Å", "Voronoi_volume_A3": 14.2}, "guest_to_neighbours_A": {"Rh": [2.56, 2.56, 2.65, 2.65, 2.66, 2.66, 2.66, 2.66, 2.67, 2.67, 2.74]}, "guest_Voronoi_volume_A3": 13.8, "largest_move_of_the_host_A": 0.07, "guest_Bader_charge_e": 0.26, "guest_Hirshfeld_moment_muB": 0.78, "segregation_energy_eV": -0.01}}, {"form": "in place of Rh, 3.5 Å from the plane (the tightest site)", "such_places_per_nm2": 8.76, "r²SCAN": {"site_without_the_guest": {"neighbours": "12 Rh at a mean 2.68 Å", "Voronoi_volume_A3": 13.7}, "guest_to_neighbours_A": {"Rh": [2.59, 2.59, 2.66, 2.66, 2.67, 2.67, 2.67, 2.68, 2.68, 2.68, 2.69, 2.76]}, "guest_Voronoi_volume_A3": 13.4, "largest_move_of_the_host_A": 0.05, "guest_Bader_charge_e": 0.29, "guest_Hirshfeld_moment_muB": 0.93, "segregation_energy_eV": 0.02}}, {"form": "in place of Rh, 1.0 Å from the plane (the roomiest site)", "such_places_per_nm2": 8.76, "r²SCAN": {"site_without_the_guest": {"neighbours": "11 Rh at a mean 2.78 Å", "Voronoi_volume_A3": 16.0}, "guest_to_neighbours_A": {"Rh": [2.68, 2.68, 2.68, 2.68, 2.68, 2.68, 2.69, 2.69, 2.7, 2.71]}, "guest_Voronoi_volume_A3": 15.5, "largest_move_of_the_host_A": 0.06, "guest_Bader_charge_e": 0.26, "guest_Hirshfeld_moment_muB": 0.75, "segregation_energy_eV": 0.09}}], "lowest_form": {"segregation_energy_eV": {"r²SCAN": -0.16, "PBEsol": -0.22, "RPBE": -0.17}, "agreement": "The methods agree on the sign. In r²SCAN, PBEsol and RPBE the boundary binds the guest. They span 0.06 eV, or 27% of the largest."}, "cohesion": {"method": "The cell is parted at the weakest cut that was found for the clean boundary (others may be as weak) by 13 Å of vacuum, with a dipole correction, and relaxed. The change in the work of separation is the guest's energy on the faces less that in its lowest form at the boundary (Rice and Wang's measure), so a positive one strengthens it and a negative one embrittles it. This is ideal brittle parting, with no plasticity, and it matters only as far as the guest gathers there. r²SCAN relaxed 4 of the potential's forms on the faces.", "lab_check": "This sort passed its lab check, of the sign of a guest's effect on cohesion in metals. Most of those measurements are loose, and the size of the change is unchecked.", "with_the_guest_in_its_lowest_form_on_or_just_under_either_face": {"form": "in place of Rh, in the outermost plane of a face", "r²SCAN": {"site_without_the_guest": {"neighbours": "6 Rh at a mean 2.61 Å"}, "guest_to_neighbours_A": {"Rh": [2.46, 2.49, 2.49, 2.62, 2.62, 2.62]}, "largest_move_of_the_host_A": 0.03, "guest_Bader_charge_e": 0.23, "guest_Hirshfeld_moment_muB": 1.02, "change_in_work_function_eV": -0.02, "segregation_energy_eV": -0.41}, "PBEsol": {"guest_Hirshfeld_moment_muB": 0.0}, "RPBE": {"guest_Hirshfeld_moment_muB": 0.5}, "change_in_work_of_separation_eV_per_guest": {"r²SCAN": -0.25, "PBEsol": -0.21, "RPBE": -0.17}, "at_this_coverage": {"r²SCAN": {"J_m2": -0.04, "percent_of_the_clean_work": -1.1}}, "agreement": "The methods agree on the sign. In r²SCAN, PBEsol and RPBE it lowers the work of separation of the boundary. They span 0.08 eV, or 32% of the largest."}, "with_the_guest_left_where_that_cut_finds_it": {"form": "in place of Rh, 1.1 Å beneath the outermost plane of a face, though open to the vacuum", "r²SCAN": {"site_without_the_guest": {"neighbours": "9 Rh at a mean 2.67 Å"}, "guest_to_neighbours_A": {"Rh": [2.6, 2.61, 2.62, 2.62, 2.62, 2.62, 2.63, 2.69, 2.69]}, "largest_move_of_the_host_A": 0.04, "guest_Bader_charge_e": 0.2, "guest_Hirshfeld_moment_muB": 0.88, "change_in_work_function_eV": -0.05, "segregation_energy_eV": -0.06}, "PBEsol": {"guest_Hirshfeld_moment_muB": 0.0}, "RPBE": {"guest_Hirshfeld_moment_muB": 0.0}, "change_in_work_of_separation_eV_per_guest": {"r²SCAN": 0.09, "PBEsol": 0.16, "RPBE": 0.12}, "at_this_coverage": {"r²SCAN": {"J_m2": 0.02, "percent_of_the_clean_work": 0.4}}, "agreement": "The methods agree on the sign. In r²SCAN, PBEsol and RPBE it raises the work of this parting, which isn't the easiest. They span 0.07 eV, or 44% of the largest."}}, "structure": {"about": "The lowest form at the boundary, relaxed in r²SCAN, in Å, from the guest outwards. The boundary is normal to z.", "cell": [[7.601, 6.009, 0.0], [-7.601, 6.009, 0.0], [0.0, 0.0, 23.541]], "atoms": "Ni 0.00 0.00 0.00; Rh 0.00 -0.61 2.33; Rh 0.00 2.22 1.23; Rh 0.00 1.21 -2.27; Rh -1.90 -0.59 -1.64; Rh 1.91 -0.59 -1.64; Rh 0.00 -2.38 -1.02; Rh -1.90 1.79 -0.44; Rh 1.91 1.79 -0.44; Rh -1.88 -1.76 0.84; Rh 1.89 -1.76 0.83; Rh 1.92 1.24 2.81; Rh -1.92 1.25 2.81; Rh 0.00 -1.20 -3.43; Rh 0.00 3.59 -1.01; Rh -3.81 0.01 0.06; Rh 3.81 0.01 0.06; Rh 0.00 -3.68 1.23; Rh -1.90 0.61 -4.05; Rh 1.90 0.61 -4.05; Rh -1.90 -2.99 -2.86; Rh 1.90 -2.99 -2.86; Rh -3.80 -0.66 2.41; Rh 3.81 -0.66 2.41; Rh -1.90 3.01 -2.85; Rh 1.90 3.01 -2.85; Rh -3.80 1.22 -2.28; Rh 3.81 1.22 -2.28; Rh -3.81 -2.40 -1.02; Rh 3.81 -2.40 -1.02; Rh -1.90 -4.19 -0.44; Rh 1.90 -4.19 -0.44; Rh -1.89 -1.16 4.07; Rh 1.89 -1.16 4.07; Rh 0.00 -2.96 3.57; Rh -3.81 2.34 1.24; Rh 3.82 2.34 1.24; Rh 0.00 3.04 3.56; Rh -1.88 4.20 0.86; Rh 1.88 4.20 0.86; Rh 0.00 0.63 4.66; Rh 0.00 2.42 -4.67; Rh -3.80 -1.20 -3.43; Rh 3.81 -1.20 -3.43; Rh 0.00 -4.78 -2.28; Rh 0.00 0.00 -5.83; Rh -1.90 -1.80 -5.25; Rh 1.91 -1.80 -5.25; Rh 0.00 5.36 2.41; Rh 0.00 -3.59 -4.68; Rh 0.00 4.81 -3.42; Rh -5.70 -0.59 -1.65; Rh 5.71 -0.59 -1.65; Rh 0.00 -6.00 0.06; Rh -3.80 -2.97 3.59; Rh 3.80 -2.97 3.59; Rh -3.80 0.63 4.68; Rh 3.80 0.63 4.68; Rh -1.89 2.44 5.30; Rh 1.90 2.44 5.30; Rh 0.00 -1.76 5.93; Rh 5.70 1.25 2.81; Rh -5.70 1.25 2.81; Rh -3.80 2.42 -4.68; Rh 3.80 2.42 -4.68; Rh -1.89 -3.56 5.30; Rh 1.90 -3.56 5.30; Rh -1.89 0.03 6.50; Rh 1.90 0.03 6.50; Rh -3.80 0.00 -5.83; Rh 3.80 0.00 -5.83; Rh -1.89 1.81 -6.46; Rh 1.90 1.81 -6.46; Rh -1.90 4.21 -5.25; Rh 1.91 4.21 -5.25; Rh -5.70 0.61 -4.06; Rh 5.71 0.61 -4.06; Rh -5.70 -1.17 4.09; Rh 5.71 -1.17 4.09; Rh 0.00 -5.37 4.67; Rh -3.79 -1.76 5.93; Rh 3.80 -1.76 5.93; Rh 0.00 4.24 5.93; Rh 0.00 1.82 7.08; Rh 0.01 -2.39 -7.09; Rh -1.89 -0.59 -7.68; Rh 1.91 -0.59 -7.67; Rh -1.90 -4.20 -6.46; Rh 1.90 -4.21 -6.46; Rh 0.01 3.62 -7.08; Rh 0.00 -4.19 7.08; Rh -3.80 1.82 7.08; Rh 3.80 1.82 7.08; Rh 0.01 1.22 -8.18; Rh -1.90 -2.38 7.71; Rh 1.90 -2.38 7.71; Rh 0.00 -0.57 8.33; Rh -3.79 -2.39 -7.09; Rh 3.81 -2.39 -7.09; Rh -5.70 0.03 6.51; Rh 5.71 0.03 6.51; Rh -1.90 3.63 7.70; Rh 1.90 3.63 7.70; Rh -3.80 1.22 -8.18; Rh 3.81 1.22 -8.18; Rh -3.80 -0.57 8.33; Rh 3.80 -0.57 8.33; Rh -1.90 1.22 8.90; Rh 1.90 1.22 8.90; Rh 0.01 -1.10 -9.36; Rh 0.01 -4.79 -8.18; Rh -5.70 -0.59 -7.67; Rh -7.60 0.00 -5.83; Rh 5.71 -0.59 -7.67; Rh -1.90 -3.00 -8.95; Rh -1.89 3.01 -8.95; Rh 1.91 -3.00 -8.95; Rh 1.91 3.01 -8.95; Rh 0.00 -2.99 9.48; Rh 0.00 3.01 9.48; Rh 0.00 5.44 8.33; Rh -3.80 -1.10 -9.36; Rh 3.81 -1.10 -9.36; Rh -1.90 -1.19 10.11; Rh 1.90 -1.19 10.11; Rh 0.01 4.91 -9.36; Rh -5.70 1.22 8.91; Rh -3.80 -3.00 9.48; Rh 3.80 -3.00 9.48; Rh 5.70 1.22 8.91; Rh 0.01 1.91 -10.53; Rh 0.00 0.62 10.74; Rh -1.90 0.00 -10.93; Rh 1.91 0.00 -10.93; Rh 0.01 -4.10 -10.53; Rh -3.80 1.91 -10.53; Rh 3.81 1.91 -10.53; Rh -3.80 0.62 10.74; Rh 3.81 0.62 10.74; Rh -5.70 -1.19 10.11; Rh 5.70 -1.19 10.11; Rh -1.90 2.42 11.33; Rh 1.90 2.42 11.33; Rh 0.01 -1.79 -11.71; Rh 0.01 -5.39 10.74; Rh -1.90 -3.59 11.33; Rh 1.91 -3.59 11.33; Rh -5.70 0.00 -10.93; Rh 5.71 0.00 -10.93; Rh -3.80 -1.79 -11.71; Rh 3.81 -1.79 -11.71; Rh 0.01 4.22 -11.71"}, "run_times": ["relaxations with the learned potential PET-MAD, which propose the guest's sites, 3 runs (108 to 152 atoms): 131 to 360 s each on 16 vCPUs (AMD EPYC).", "r²SCAN relaxation, 3 runs (108 to 109 atoms): 153 to 916 s each on 8 vCPUs (AMD EPYC).", "r²SCAN single point, with a search for lower electronic states, in the DFT code, 2 runs (108 to 152 atoms): 36 to 95 s each on one H200.", "r²SCAN single point, with a search for lower electronic states, in the DFT code, 2 runs (108 to 152 atoms): 611 to 1,804 s each on 16 vCPUs (AMD EPYC, Intel Xeon).", "PBEsol stresses of the perfect crystal, for its lattice, in the DFT code (1 atoms): 6 s on 16 vCPUs (AMD EPYC).", "PBEsol single point, with a search for lower electronic states, in the DFT code, 3 runs (108 to 152 atoms): 23 to 34 s each on one H200.", "PBEsol single point, with a search for lower electronic states, in the DFT code (108 atoms): 264 s on 8 vCPUs (AMD EPYC).", "RPBE stresses of the perfect crystal, for its lattice, in the DFT code (1 atoms): 5 s on 16 vCPUs (AMD EPYC).", "RPBE single point, with a search for lower electronic states, in the DFT code, 3 runs (108 to 152 atoms): 27 to 34 s each on one H200.", "RPBE single point, with a search for lower electronic states, in the DFT code (108 atoms): 424 s on 8 vCPUs (AMD EPYC).", "r²SCAN relaxation, 12 runs (152 to 153 atoms): 251 to 3,886 s each on 16 vCPUs (AMD EPYC, Intel Xeon).", "r²SCAN single point, with a search for lower electronic states, in the DFT code, 9 runs (152 to 153 atoms): 706 to 18,338 s each on 32 vCPUs (AMD EPYC, Intel Xeon).", "PBEsol single point, with a search for lower electronic states, in the DFT code (152 atoms): 588 s on 32 vCPUs (Intel Xeon).", "RPBE single point, with a search for lower electronic states, in the DFT code (152 atoms): 447 s on 32 vCPUs (Intel Xeon).", "r²SCAN relaxation, in which at least one calculation stopped for want of memory, 4 runs: 680 to 2,488 s each on 16 vCPUs (AMD EPYC, Intel Xeon).", "r²SCAN relaxation, 4 runs (152 to 153 atoms): 765 to 2,832 s each on 32 vCPUs (AMD EPYC, AMD EPYC 9755, Intel Xeon).", "PBEsol single point, with a search for lower electronic states, in the DFT code, 2 runs (152 atoms): 36 to 39 s each on one H100.", "RPBE single point, with a search for lower electronic states, in the DFT code, 2 runs (152 atoms): 46 to 61 s each on one H100."]}